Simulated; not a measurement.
{"material": "I4/mmm WSi₂(101) on F-43m ScNiSb(110)", "family": "metals on semiconductors and insulators", "design": {"substrate": "ScNiSb", "film": "WSi2", "fit": 1}, "method": "One abrupt interface between two stoichiometric slabs in vacuum, at 0 K, with the film strained to the substrate. Indices are on the axes of each space group's standard setting. Each crystal was relaxed beforehand in r²SCAN+rVV10 in VASP. The learned potential PET-MAD ranked its faces and endings, and with D3 chose the arrangement, and but for magnetic metals and some other magnets set the film's thinning and inner displacements and each slab's far face, which DFT holds as they are. r²SCAN+rVV10 in our DFT code (PAW, 480 eV, dipole correction) relaxed up to 6 Å on each side of the interface, and the same atoms of each slab alone, for up to three pairs of endings. The values are those of the pair with the highest work of separation less the cost of its two cuts, which is the potential's less what the bare slabs gain in DFT. Band edges are those of the unstrained bulk crystals in HSE06, plus any spin–orbit shift from r²SCAN in VASP, lined up by the atoms' potentials in each slab's middle, and followed to the interface along any field there.", "check_against_measurements": {"summary": "The barriers were compared with published measurements on 249 pairs, whatever face was measured and with a pair's two barriers related by its measured gap, and were 0.45 eV off for electrons and 0.53 for holes (root mean square), with the largest misses on wide gaps. Their differences between two substrates under one metal beat predicting none, though for electrons only narrowly without the gaps of over 5 eV, but those between two metals on one substrate didn't: they were 0.44 eV off against 0.38, though 70% of those measured at 0.2 eV or more had the right sign. The works were compared with those of 62 pairs, mostly from liquid drops on ceramics or glass and then raised by 28% (the median by which the solid metals' calculated surface energies exceed their liquids' measured surface tensions), and were 0.76 J/m² too high on average, most of all on nitrides, SiC and diamond, and their differences were worse than predicting none (1.04 against 0.54 J/m²). The dipole is unchecked. Where two metals' barriers were calculated to differ by 0.65 eV or more, the measured difference was typically a third of that, so a ranking of metals is the calculation's, and may not hold in real contacts. The 25 electron barriers that were calculated at 0.6 eV or less, with 1.5 eV or more for holes, were 0.5 eV too low on average. About a fifth of the library was added after this comparison: most of its magnets, ordered alloys and semimetals, every crystal of over 24 atoms, and those with Pr, Nd or a noble gas. Eleven electron barriers with those metals, seven of them Cr's, were then 0.77 eV off, or 0.43 without Cr on BN, which was 2.2 eV too low. Three more were stopped unfinished.", "properties": {"electron barrier": {"bar": "missed, with an error in a change of substrate of 0.63 eV, against a bar of 0.40 and 1.31 for predicting no change", "least_change_taken_as_resolved": "0.65 eV"}, "hole barrier": {"bar": "missed, with an error in a change of substrate of 0.80 eV, against a bar of 0.40 and 1.71 for predicting no change", "least_change_taken_as_resolved": "0.8 eV"}}, "failed": {"a barrier's change between two metals on one substrate": "an error of 0.44 eV, against a bar of 0.40 and 0.38 for predicting no change", "work of separation": "an error in a change of 1.04 J/m², against a bar of 0.45 and 0.54 for predicting no change"}}, "known_limit": "Against measurements of liquid metals on crystals with a gap, this method's works of separation did worse than predicting no change. They are those of ideal, clean faces, and can be many times the measured ones, above all on diamond, SiC and nitrides. Our DFT code often warns that a k-mesh, which is shifted off Γ, lacks the crystal's symmetry. For 107 bulk crystals with that warning, the HSE06 gaps were within 0.1 eV of VASP's. Its effect on the slabs is untested.", "warnings": ["Nothing tests how far the two crystals would react in time, or whether this interface could be grown. Other faces, endings or oxygen contents can give very different values."], "substrate": {"formula": "ScNiSb", "space_group": "F-43m", "lattice_lengths_A": [6.066, 6.066, 6.066], "face": "(110)", "cells_in_the_ending": 1, "outer_planes_before_relaxing": "ScNiSb, ScNiSb at 2.1 Å", "on_the_relaxed_bare_face": "each element's outermost atom lies at a depth of 0.0 Å for Sb, 0.2 Å for Sc and 0.3 Å for Ni", "hse06_gap_eV": 0.36, "r2scan_rvv10_gap_without_spin_orbit_coupling_eV": 0.35, "spin_orbit_coupling_included": true, "bare_ionisation_energy_eV": 4.02, "bare_electron_affinity_eV": 3.66}, "film": {"formula": "WSi2", "space_group": "I4/mmm", "lattice_lengths_A": [3.204, 3.204, 7.795], "face": "(101)", "cells_in_the_ending": 1, "outer_planes_before_relaxing": "Si, W at 1.0 Å, Si at 2.0 Å, Si at 3.0 Å", "on_the_relaxed_bare_face": "each element's outermost atom lies at a depth of 0.0 Å for Si and 1.0 Å for W", "note": "The lattice lengths are the unstrained crystal's, and the bare levels the strained film's.", "bare_work_function_eV": 5.2}, "fit": "4 cells of WSi₂(101) on 2 of ScNiSb(110), with [11-1] along [1-10], in 52.0 Å² and 114 atoms; the film is strained by +1.3% and −4.9% in the plane and +1.1% along its normal", "values": {"electron_barrier_eV": 0.18, "hole_barrier_eV": 0.18, "work_of_separation_J_per_m2": 2.49, "shortest_distance_across_A": 2.24, "interface_dipole_eV": 1.36}, "standard_errors": {}, "definitions": {"electron_barrier_eV": "The substrate's conduction edge less the Fermi level.", "hole_barrier_eV": "The Fermi level less the substrate's valence edge.", "work_of_separation_J_per_m2": "The energy to part the interface into two relaxed slabs, with the film still strained.", "shortest_distance_across_A": "The shortest distance between an atom of the substrate and one of the film.", "interface_dipole_eV": "How far joining raises the film's levels against the substrate's, from where a common vacuum level puts them."}, "search": ["the learned potential PET-MAD, with D3's dispersion, relaxed 32 placings, and has a work of separation of 2.70 J/m² for this one", "ScNiSb ends, before relaxing and in one cell of its face, in ScNiSb, ScNiSb at 2.1 Å", "WSi₂ ends, before relaxing and in one cell of its face, in Si, W at 1.0 Å, Si at 2.0 Å, Si at 3.0 Å"], "other_endings": [], "bonding": "shortest distance across 2.24 Å (Si–Ni, the film's atom first); contacts within 1.17 times their covalent radii and 0.7 Å of both atoms' shortest: Si–Ni 3.8 per nm² at 2.24 Å, Si–Sb 5.8 per nm² at 2.70–2.89 Å, Si–Sc 9.6 per nm² at 2.71–2.98 Å, W–Sb 1.9 per nm² at 2.96 Å, W–Sc 5.8 per nm² at 3.04–3.38 Å", "structure": {"cell_A": [[4.289, 0.0, 0.0], [0.0, 12.131, 0.0], [0.0, 0.0, 48.0]], "symbols": "Sc Ni Sb Sc Ni Sb Sc Ni Sb Sc Ni Sb Sc Ni Sb Sc Ni Sb Sc Ni Sb Sc Ni Sb Sc Ni Sb Sc Ni Sb Sc Ni Sb Sc Ni Sb Sc Ni Sb Sc Ni Sb Sc Ni Sb Sc Ni Sb Sc Ni Sb Sc Ni Sb Sc Ni Sb Sc Ni Sb Sc Ni Sb Sc Ni Sb Si W Si Si W Si Si W Si Si W Si Si W Si Si W Si Si W Si Si W Si Si W Si Si W Si Si W Si Si W Si Si W Si Si W Si Si W Si Si W Si", "substrate_atoms": 66, "positions_from_the_learned_potential_A": [[0.0, 12.1, 7.09], [2.14, 4.45, 7.19], [0.0, 3.01, 6.89], [2.15, 3.03, 9.14], [4.29, 1.51, 9.18], [2.14, 6.08, 9.17], [0.0, 0.0, 11.3], [2.14, 4.55, 11.3], [4.29, 3.03, 11.3], [2.14, 3.03, 13.43], [0.0, 1.52, 13.43], [2.14, 0.0, 13.43], [0.0, 6.07, 15.57], [2.14, 4.55, 15.57], [0.0, 3.03, 15.57], [2.14, 3.03, 17.72], [0.0, 1.52, 17.72], [2.14, 0.0, 17.72], [0.0, 0.0, 19.86], [2.14, 4.55, 19.86], [0.0, 3.03, 19.86], [2.14, 3.03, 22.01], [0.0, 1.52, 22.01], [2.14, 0.0, 22.01], [4.29, 12.12, 24.1], [2.14, 4.58, 24.16], [4.29, 3.06, 24.09], [2.15, 3.03, 26.19], [4.28, 1.52, 26.14], [2.13, 0.02, 26.2], [4.26, 0.03, 28.29], [2.13, 4.4, 28.65], [0.01, 3.05, 28.21], [0.0, 6.03, 7.09], [2.14, 10.52, 7.19], [0.0, 9.08, 6.89], [2.15, 9.09, 9.14], [4.29, 7.57, 9.18], [2.14, 0.01, 9.17], [0.0, 6.07, 11.3], [2.14, 10.61, 11.3], [4.29, 9.1, 11.3], [2.14, 9.1, 13.43], [0.0, 7.58, 13.43], [2.14, 6.07, 13.43], [0.0, 12.13, 15.57], [2.14, 10.62, 15.57], [0.0, 9.1, 15.57], [2.14, 9.1, 17.72], [0.0, 7.58, 17.72], [2.14, 6.07, 17.72], [0.0, 6.07, 19.86], [2.14, 10.62, 19.86], [0.0, 9.1, 19.86], [2.14, 9.1, 22.01], [0.0, 7.58, 22.01], [2.14, 6.07, 22.01], [0.01, 6.08, 24.2], [2.14, 10.59, 24.12], [4.29, 9.08, 24.16], [2.14, 9.08, 26.28], [0.01, 7.56, 26.32], [2.16, 6.03, 26.42], [0.07, 6.27, 28.66], [2.17, 10.73, 28.35], [4.25, 9.2, 28.39], [2.33, 11.21, 41.11], [0.18, 10.3, 40.15], [1.24, 0.32, 39.23], [3.37, 11.59, 38.24], [1.22, 10.71, 37.2], [2.29, 0.73, 36.23], [0.14, 11.99, 35.23], [2.29, 11.12, 34.23], [0.14, 10.24, 33.19], [1.22, 0.28, 32.25], [0.14, 8.48, 31.23], [1.2, 10.69, 30.36], [1.26, 2.11, 41.11], [3.39, 1.2, 40.15], [0.17, 3.35, 39.23], [2.3, 2.49, 38.24], [0.14, 1.61, 37.2], [1.22, 3.76, 36.23], [3.36, 2.9, 35.25], [1.21, 2.02, 34.27], [3.36, 1.14, 33.24], [0.12, 3.32, 32.32], [3.37, 11.57, 31.27], [0.09, 1.61, 30.46], [0.19, 5.14, 41.11], [2.32, 4.24, 40.15], [3.39, 6.39, 39.23], [1.22, 5.52, 38.24], [3.36, 4.64, 37.2], [0.14, 6.8, 36.23], [2.28, 5.95, 35.25], [0.14, 5.07, 34.27], [2.28, 4.19, 33.28], [3.36, 6.37, 32.27], [2.25, 2.49, 31.38], [3.35, 4.55, 30.5], [3.4, 8.17, 41.11], [1.25, 7.27, 40.15], [2.31, 9.42, 39.23], [0.15, 8.56, 38.24], [2.29, 7.67, 37.2], [3.36, 9.83, 36.23], [1.21, 8.98, 35.23], [3.36, 8.1, 34.23], [1.21, 7.23, 33.22], [2.29, 9.37, 32.19], [1.2, 5.46, 31.34], [2.25, 7.5, 30.34]], "relaxed_positions_A": [[0.0, 12.1, 7.09], [2.14, 4.45, 7.19], [0.0, 3.01, 6.89], [2.15, 3.03, 9.14], [4.29, 1.51, 9.18], [2.14, 6.08, 9.17], [0.0, 0.0, 11.3], [2.14, 4.55, 11.3], [4.29, 3.03, 11.3], [2.14, 3.03, 13.43], [0.0, 1.52, 13.43], [2.14, 0.0, 13.43], [0.0, 6.07, 15.57], [2.14, 4.55, 15.57], [0.0, 3.03, 15.57], [2.14, 3.03, 17.72], [0.0, 1.52, 17.72], [2.14, 0.0, 17.72], [0.0, 0.0, 19.86], [2.14, 4.55, 19.86], [0.0, 3.03, 19.86], [2.14, 3.03, 22.01], [0.0, 1.52, 22.01], [2.14, 0.0, 22.01], [4.29, 12.13, 24.13], [2.16, 4.57, 24.16], [4.3, 3.06, 24.12], [2.17, 3.06, 26.23], [4.29, 1.55, 26.21], [2.14, 0.03, 26.24], [4.26, -0.0, 28.34], [2.18, 4.52, 28.56], [0.07, 3.06, 28.28], [0.0, 6.03, 7.09], [2.14, 10.52, 7.19], [0.0, 9.08, 6.89], [2.15, 9.09, 9.14], [4.29, 7.57, 9.18], [2.14, 0.01, 9.17], [0.0, 6.07, 11.3], [2.14, 10.61, 11.3], [4.29, 9.1, 11.3], [2.14, 9.1, 13.43], [0.0, 7.58, 13.43], [2.14, 6.07, 13.43], [0.0, 12.13, 15.57], [2.14, 10.62, 15.57], [0.0, 9.1, 15.57], [2.14, 9.1, 17.72], [0.0, 7.58, 17.72], [2.14, 6.07, 17.72], [0.0, 6.07, 19.86], [2.14, 10.62, 19.86], [0.0, 9.1, 19.86], [2.14, 9.1, 22.01], [0.0, 7.58, 22.01], [2.14, 6.07, 22.01], [0.01, 6.08, 24.18], [2.15, 10.61, 24.14], [4.29, 9.1, 24.16], [2.16, 9.11, 26.29], [0.03, 7.58, 26.31], [2.18, 6.08, 26.38], [0.09, 6.22, 28.66], [2.16, 10.71, 28.41], [4.26, 9.17, 28.38], [2.28, 11.15, 41.18], [0.12, 10.25, 40.22], [1.19, 0.26, 39.3], [3.32, 11.53, 38.31], [1.16, 10.65, 37.27], [2.24, 0.67, 36.29], [0.1, 11.93, 35.29], [2.24, 11.06, 34.27], [0.09, 10.17, 33.22], [1.16, 0.22, 32.32], [0.09, 8.42, 31.23], [1.14, 10.62, 30.4], [1.21, 2.05, 41.18], [3.34, 1.15, 40.22], [0.12, 3.3, 39.3], [2.24, 2.43, 38.31], [0.09, 1.55, 37.27], [1.16, 3.71, 36.29], [3.31, 2.85, 35.32], [1.16, 1.97, 34.32], [3.31, 1.09, 33.28], [0.06, 3.29, 32.37], [3.3, 11.51, 31.3], [-0.01, 1.58, 30.54], [0.13, 5.09, 41.18], [2.27, 4.18, 40.22], [3.33, 6.33, 39.3], [1.17, 5.47, 38.31], [3.31, 4.58, 37.27], [0.09, 6.74, 36.29], [2.23, 5.9, 35.3], [0.08, 5.02, 34.33], [2.22, 4.14, 33.33], [3.29, 6.31, 32.32], [2.18, 2.42, 31.45], [3.25, 4.5, 30.53], [3.35, 8.12, 41.18], [1.2, 7.21, 40.22], [2.26, 9.36, 39.3], [0.1, 8.5, 38.31], [2.24, 7.62, 37.27], [3.31, 9.77, 36.29], [1.16, 8.92, 35.28], [3.31, 8.05, 34.28], [1.16, 7.17, 33.25], [2.24, 9.3, 32.21], [1.13, 5.39, 31.39], [2.2, 7.41, 30.32]], "largest_force_eV_per_A": 0.03}, "run_times": ["structure search with the learned potential PET-MAD and D3 (114 atoms): 164 s on 16 vCPUs (AMD EPYC).", "r²SCAN+rVV10 potentials and edges of a bulk crystal in our DFT code (3 atoms): 5 s on 16 vCPUs (AMD EPYC).", "HSE06 band edges of a bulk crystal in our DFT code (3 atoms): 17 s on 16 vCPUs (AMD EPYC).", "r²SCAN+rVV10 relaxation of a slab in our DFT code, 3 runs (48 to 114 atoms): 94 to 517 s each on 16 vCPUs (AMD EPYC, Intel Xeon).", "r²SCAN+rVV10 single point of a slab in our DFT code, 3 runs (48 to 114 atoms): 74 to 480 s each on 16 vCPUs (Intel Xeon)."]}